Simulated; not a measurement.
{"reaction": "GaH2(C2H5) + SiH4 → GaH3 + SiH3CH2CH3", "what": "Exchange of ligands in the gas: C2H5 on Ga changes places with H on the Si of SiH4.", "about": "One reaction of two uncharged molecules in the gas. The first is a precursor for atomic layer or chemical vapour deposition, a fragment of one or the product of its earlier exchanges, and the other a co-reactant, etchant, by-product or radical that it may meet. Such reactions run where doses overlap, and are only analogues of those on a surface. The reaction was listed by rule, so the same pair may react faster in another way, and its molecules may never have been made. Each is taken as a monomer, though some, such as BH3 and many of Al's, dimerise. Formulas show which atoms are joined, and no multiple bonds.", "method": {"program": "PySCF 2.15.1, in Gaussian basis sets with density fitting. Elements beyond Kr have scalar-relativistic core potentials, and lighter ones no relativity.", "search": "The learned potential OrbMol-v2 searched each molecule's shapes, conformers and spins. It sought the path from random guesses with the bonds half made, and by drawing the free molecules together, and followed each saddle down on both sides. Isomers of one complex are taken to interconvert freely.", "structures": "The lowest few forms of each molecule and the lowest path's saddles were relaxed in ωB97X-D3(BJ), in def2-TZVP with def2-SVP on C and H. So were that path's intermediates, and the reactants' complex and the deepest one where the potential binds them by over 34 kJ/mol, in one whole spin. That functional also gave the harmonic vibrations (by finite differences), the dipoles, the Mayer bond orders and the Hirshfeld charges, whose free atoms are spherical, spin-restricted Hartree–Fock ones.", "energies": "Single points on those structures in def2-TZVPD, with no counterpoise correction. ωB97M-V is the main method, and each molecule has the spin that is lowest in it. Open shells are unrestricted, and so is a singlet saddle, pair's complex or molecule with a partly filled d shell, where ωB97X-D3(BJ) finds that lower. Those states were tested for stability only in that functional, from which the others start. The d⁰ molecules of Cr, Ru and Os were tested too, unless a doubt says otherwise, but are taken as open shells only where all four functionals prefer that by 8 kJ/mol or more, since exact exchange favours it. Other singlet molecules are restricted and untested. r²SCAN has no exact exchange, and usually puts barriers too low. Spin–orbit coupling is left out, but for the levels of free O, OH and halogen atoms, which are from separate first-order PBE0 runs in our DFT code.", "CCSD(T)": "On restricted Hartree–Fock orbitals with a frozen core, in def2-TZVPP, plus MP2's change on going to def2-QZVPP. It isn't extrapolated to a complete basis. Transition metals' outer s and p shells, and the d shells of Ga to Br and In to I, are correlated in these valence bases with no counterpoise correction, which overbinds their saddles and complexes (by up to 26 kJ/mol, or 39%, in a few tests in MP2).", "thermal_terms": "Ideal gases at 1 bar, of rigid rotors with unscaled harmonic vibrations, each in one conformer. The entropy of modes under about 100 cm⁻¹ is damped by Grimme's formula. All the methods share these terms.", "rates": "Transition-state theory from the free reactants over each saddle, with Eckart's tunnelling. That is in series with their meeting, as hard spheres 5 Å across, and with the products' parting, by detailed balance with such a meeting (or for a single product, with its falling apart at kT/h). They're forward rates, in the limit of high pressure, with any complex in a steady state. An error of 10 kJ/mol changes one eightfold at 300 °C. The shared entropies' error can be tenfold too, and isn't in the spread."}, "known_errors": ["Against measurements on small molecules, ωB97M-V missed three of our five marks. Its reaction enthalpies are off by 7 kJ/mol on average (8%) in 27 cases with no transition metal, which passed, and by 20 (24%) in 14 with one, which missed. Its 16 rates of abstraction are off threefold on average, which passed. Its 12 other rates are off twentyfold, and their changes between like cases by 106%, which missed. The worst are its only two of transition metals: Ti(NMe2)4 with NH3 is ten million times too slow, for no known reason, and Fe(CO)4 with H2, which changes spin, 20,000 times too fast. Its 20 activation energies are off by 7 kJ/mol (42%), which missed. In that order CCSD(T), which lacks that Ti case, is off by 6%, 16%, elevenfold, eightfold and 21%. Four more cases have no calculated rate. Nearly all the rates are of silanes and germanes, and none is of Mo, W, Ru, Rh or Ir, nor of an exchange between centres, a silylation, an addition to an oxo or a transfer of O.", "In 47 random cases with a rate, most of them small, a separate search from other random starts gave one over ten times higher in 1 (2%), by 300,000 times, and over ten times lower in 2.", "DFT refines only the potential's lowest saddle for a stage, unless that fails. "], "molecules": {"GaH2(C2H5)": {"spin": "singlet", "reacting_bonds": ["Ga–C 1.97 Å, order 1.01"], "charges_e": ["Ga +0.42"], "dipole_D": 0.78, "symmetry_number": 1}, "SiH4": {"spin": "singlet", "reacting_bonds": ["Si–H 1.48 Å, order 0.96"], "charges_e": ["Si +0.29"], "dipole_D": 0.0, "symmetry_number": 12}, "GaH3": {"spin": "singlet", "reacting_bonds": ["Ga–H 1.57 Å, order 0.96"], "charges_e": ["Ga +0.40"], "dipole_D": 0.0, "symmetry_number": 6}, "SiH3CH2CH3": {"spin": "singlet", "reacting_bonds": ["Si–C 1.87 Å, order 1.06"], "charges_e": ["Si +0.30"], "dipole_D": 0.87, "symmetry_number": 1}}, "reaction_enthalpy_at_298_K_kJ_mol": {"ωB97M-V": -12.1, "PW6B95-D3(BJ)": -10.2, "PBE0-D3(BJ)": -11.7, "r²SCAN-D4": -10.6, "CCSD(T)": -5.6, "range": "6.5 kJ/mol, 65% of their mean size", "signs": "agree"}, "of_which_zero_point_kJ_mol": 0.4, "reaction_entropy_at_298_K_J_mol_K": -1.7, "ωB97M-V_reaction_free_energy_at_1_bar_kJ_mol": {"100 °C": -11.7, "200 °C": -11.7, "300 °C": -11.9, "400 °C": -12.0}, "paths": [{"whole_spin": "singlet", "tries": 128, "path": "The lowest found. A lower one may exist.", "stages": [{"saddle_between": "the reactants' complex and the products' complex, by descents on the potential, whose saddle is like this one", "imaginary_mode_cm-1": "419i", "enthalpy_over_the_free_reactants_at_298_K_kJ_mol": {"ωB97M-V": 110.6, "PW6B95-D3(BJ)": 102.8, "PBE0-D3(BJ)": 95.3, "r²SCAN-D4": 93.2, "CCSD(T)": 108.2, "range": "17.4 kJ/mol, 17% of their mean size", "signs": "agree"}, "of_which_zero_point_kJ_mol": 12.2, "entropy_at_298_K_J_mol_K": -157.0, "parting": ["Ga–C 2.15 Å, order 0.52", "Si–H 1.73 Å, order 0.41"], "forming": ["Ga–H 1.66 Å, order 0.49", "Si–C 2.28 Å, order 0.53"], "other_bonds_between_the_two": ["Ga–Si 2.60 Å, order 0.34"], "charge_on_the_first_reactants_atoms_e": 0.03, "structure_Å": "Ga 0.00 0.00 0.00; C 0.10 -0.76 2.01; H -0.96 -0.45 1.92; H 0.40 -0.21 2.92; C 0.13 -2.27 2.22; H -0.27 -2.80 1.33; H -0.48 -2.57 3.09; H 1.15 -2.64 2.39; H -0.63 1.42 0.05; H -0.46 -1.23 -0.84; Si 2.20 -0.12 1.38; H 2.20 1.31 1.77; H 3.41 -0.45 0.57; H 1.63 0.19 -0.22; H 2.48 -0.96 2.58"}]}], "rates": {"°C": [100, 200, 300, 400], "log10_rate_constant_cm3_per_molecule_and_s": {"ωB97M-V": [-30.0, -26.6, -24.3, -22.6], "PW6B95-D3(BJ)": [-28.9, -25.7, -23.6, -22.0], "PBE0-D3(BJ)": [-27.9, -24.9, -22.9, -21.4], "r²SCAN-D4": [-27.6, -24.6, -22.7, -21.3], "CCSD(T)": [-29.7, -26.3, -24.0, -22.4], "range": [2.4, 2.0, 1.6, 1.3]}, "ωB97M-V_log10_chance_per_collision": [-20.7, -17.3, -15.0, -13.4], "ωB97M-V_limited_at_300_°C_by": "a saddle", "ωB97M-V_tunnelling_factor_at_the_highest_saddle": [1.1, 1.1, 1.0, 1.0]}, "run_times": ["search over shapes, conformers and spins, with the learned potential OrbMol-v2, 4 runs (4 to 11 atoms): 11 to 29 s each on 4 vCPUs (AMD EPYC, Intel Xeon).", "ωB97X-D3(BJ) relaxations and vibrations, and single points in four functionals, in PySCF, 4 runs (4 to 11 atoms): 20 to 163 s each on 4 vCPUs (AMD EPYC, Intel Xeon).", "search for a reaction's path, with the learned potential OrbMol-v2, 2 runs (15 atoms): 208 to 283 s each on 16 vCPUs (AMD EPYC, Intel Xeon).", "ωB97X-D3(BJ) saddle search and vibrations, and single points in four functionals, in PySCF (15 atoms): 528 s on 8 vCPUs (AMD EPYC).", "CCSD(T) in a triple-zeta basis, and MP2 in that and a quadruple-zeta one, in PySCF (15 atoms): 802 s on 16 vCPUs (AMD EPYC).", "CCSD(T) in a triple-zeta basis, and MP2 in that and a quadruple-zeta one, in PySCF, 2 runs (10 to 11 atoms): 120 to 222 s each on 8 vCPUs (AMD EPYC).", "CCSD(T) in a triple-zeta basis, and MP2 in that and a quadruple-zeta one, in PySCF, 2 runs (4 to 5 atoms): 20 to 38 s each on 4 vCPUs (AMD EPYC, Intel Xeon)."]}